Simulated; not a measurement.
{"property": "nucleation of a metal on a surface: a small cluster, flat against heaped", "metal": "Bi", "atoms": 6, "substrate": "monolayer WSe₂", "series": ["Bi clusters on monolayer WSe₂, by the number of atoms", "Clusters of 6 atoms on monolayer WSe₂, by the metal", "Clusters of 6 Bi atoms, by the substrate"], "slab": "It's one free-standing layer. Its cell has 48 atoms.", "method": "Plane-wave PAW DFT, with a dipole correction, a 2×2 k-mesh and 0.03 eV of Gaussian smearing, from which the energies are extrapolated to none. r²SCAN+rVV10 (cutoff 450 eV) chose the structures. PBEsol (420 eV) and rev-vdW-DF2 (420 eV) relaxed those again wherever they give a value, with no wider search. Each of these has its own lattice constant. HSE06+D3(BJ) (420 eV) gives single points on r²SCAN+rVV10's structures. In the DFT code each final energy had a search for lower electronic states with collinear spins, which doesn't try every magnetic order. There is no spin–orbit, zero-point or thermal term, and no vibrations were calculated. The free atom is in each method's lowest state, which needn't be the real atom's.", "search": "The learned potentials PET-MAD-S v1.6.0 and PET-OMat-S v1.0.0 (with D3) and a third one relaxed 490 random, grown and altered starts, and any that split or came within 4.3 Å of its periodic image was dropped. r²SCAN+rVV10 at 450 eV on a 1×1 k-mesh shifted off Γ began to relax 19 of their low structures, and went on with 6, of which 3 had the full settings. A potential also chose some of the relaxations' steps, but every structure here ends on DFT's own forces (at most 0.06 eV/Å, or 0.08 in the other relaxed methods).", "definitions": "A cluster is heaped if an atom sits on top of others, or stands over 1.2 Å above one and clearly further from the slab, so an upright one counts. Any other is called flat, and can be tilted, puckered or even three-dimensional. Either may be a saddle. One under which a bond of the slab has parted counts apart, as reacted. Reactions, alloying and defects weren't searched for. But for their difference, the energies are of the lower of flat and heaped, and a positive binding is a gain.", "known_errors": "This method missed our own marks against measurements. In r²SCAN+rVV10, dimers' binding on metals had a median error of 47% (0.09 eV; always guessing the measured median gives 34%), too strong in 6 of 14, with the right sign in 10 of 11 changes over 0.1 eV. Lone atoms' binding, nearly all on metals, had a median error of 26% (0.53 eV; always guessing the measured median gives 15%), too strong in 21 of 26, with the right sign in 48 of 62 changes over 0.1 eV. Whether the flat cluster of six is the lower gave the observed wetting in 50 of 59 pairs, and wrongly said 'wets' in 9 and 'does not wet' in 0, while guessing that metals alone are wetted gets 50. No nitride, silica or passivated face was among these. A search of twice the effort from another seed, on 25 random pairs of this sort, ended over 0.1 eV lower for 8 of 129 structures and as much higher for 1 (by at most 1.2 eV, or 11% of that one's binding against free atoms). It found 6 forms that the first hadn't, and missed 3. With a denser mesh (and a metal one layer thicker) or a wider sheet, the binding per atom of 12 clusters of four against free atoms moved by at most 0.09 eV (2%). Heaped less flat moved by at most 0.11 eV (10% of its mean size), but for one case whose new search missed the lowest heap, by 2.0 eV.", "doubts": ["Some of these results are doubtful; see the notes after them."], "energies_eV": {"heaped less flat, for the whole cluster (positive if flat is lower)": {"r²SCAN+rVV10": -2.12, "PBEsol": -2.22, "rev-vdW-DF2": -1.91, "HSE06+D3(BJ)": -2.01}, "binding per atom, against lone adatoms": {"r²SCAN+rVV10": 1.8, "PBEsol": 2.19, "rev-vdW-DF2": 2.03, "HSE06+D3(BJ)": 1.83}, "binding of the last atom, against a lone adatom": {"r²SCAN+rVV10": 2.22, "PBEsol": 2.69, "rev-vdW-DF2": 2.46}, "binding per atom, against free atoms": {"r²SCAN+rVV10": 2.09, "PBEsol": 2.45, "rev-vdW-DF2": 2.37, "HSE06+D3(BJ)": 2.38}, "binding against two clusters, of 4 and 2 atoms": {"r²SCAN+rVV10": 1.4, "PBEsol": 1.49, "rev-vdW-DF2": 1.24, "HSE06+D3(BJ)": 1.45}, "binding against two clusters, of 3 and 3 atoms": {"r²SCAN+rVV10": 2.4, "PBEsol": 2.72, "rev-vdW-DF2": 2.38}}, "agreement_on_the_sign": {"heaped less flat, for the whole cluster (positive if flat is lower)": "all 4 methods agree", "binding per atom, against lone adatoms": "all 4 methods agree"}, "structures_in_r²SCAN+rVV10": {"surface_cell_ang": [[13.2, 0.0], [6.6, 11.43]], "flat": {"shape": "planar", "raised_atoms": 0, "distances_between_neighbours_ang": [2.85, 2.86, 2.88, 2.9, 3.06, 3.06, 3.32], "each_atom's_nearest_in_the_slab_ang": ["Se 3.74", "Se 3.67", "Se 3.82", "Se 3.66", "Se 3.64", "Se 3.56"], "heights_over_the_clean_slab's_highest_atom_but_H_ang": [3.58, 3.31, 3.51, 3.54, 3.56, 3.26], "largest_move_of_a_slab_atom_but_H_ang": 0.01, "bader_charge_e": 0.28, "atoms'_Hirshfeld_moments_muB": [-0.4, 0.6, 0.5, -0.5, 0.4, -0.5], "moment_of_the_cell_muB": 0.0, "highest_filled_and_lowest_empty_level_on_the_mesh_from_the_vacuum_eV": [-4.57, -3.76], "binding_within_the_cluster_lifted_off_and_frozen_eV": 9.06, "binding_of_that_frozen_cluster_to_the_slab_eV": 1.38, "distance_to_its_periodic_image_ang": 5.3, "atoms_from_its_middle_ang": ["Bi -2.55 2.42 0.12", "Bi -0.74 4.61 -0.15", "Bi 0.25 1.72 0.05", "Bi -0.10 -1.58 0.08", "Bi 2.61 -2.62 0.10", "Bi 0.53 -4.56 -0.20"], "nearest_slab_atoms_ang": ["Se 1.71 -5.36 -3.46", "Se 3.36 -2.49 -3.46", "Se 0.05 -2.50 -3.46", "Se 0.06 3.23 -3.46", "Se -1.59 6.08 -3.46", "Se -3.25 3.22 -3.46", "Se -1.60 -5.35 -3.45", "Se 1.70 0.37 -3.45"]}, "heaped": {"shape": "three-dimensional", "raised_atoms": 2, "distances_between_neighbours_ang": [3.01, 3.01, 3.02, 3.03, 3.03, 3.03, 3.03, 3.05, 3.05], "each_atom's_nearest_in_the_slab_ang": ["Se 3.77", "Se 3.75", "Se 6.15", "Se 3.71", "Se 3.71", "Se 6.22"], "heights_over_the_clean_slab's_highest_atom_but_H_ang": [3.42, 3.38, 6.01, 3.39, 3.43, 6.05], "largest_move_of_a_slab_atom_but_H_ang": 0.01, "bader_charge_e": 0.17, "atoms'_Hirshfeld_moments_muB": [0.0, 0.0, 0.0, 0.0, 0.0, 0.0], "moment_of_the_cell_muB": 0.0, "highest_filled_and_lowest_empty_level_on_the_mesh_from_the_vacuum_eV": [-4.93, -3.33], "binding_within_the_cluster_lifted_off_and_frozen_eV": 11.56, "binding_of_that_frozen_cluster_to_the_slab_eV": 1.0, "distance_to_its_periodic_image_ang": 9.1, "atoms_from_its_middle_ang": ["Bi -2.10 0.45 -0.86", "Bi 2.08 -0.46 -0.90", "Bi 1.30 0.82 1.73", "Bi 0.47 2.09 -0.89", "Bi -0.49 -2.10 -0.85", "Bi -1.26 -0.79 1.77"], "nearest_slab_atoms_ang": ["Se -0.91 1.48 -4.28", "Se 0.74 -1.38 -4.28", "Se -2.56 -1.38 -4.28", "Se 2.40 1.49 -4.28", "Se 4.04 -1.38 -4.28", "Se -0.91 -4.23 -4.28", "Se 0.74 4.34 -4.28", "Se -4.20 1.48 -4.27"]}}, "states_in_HSE06+D3(BJ)": {"flat": {"moment_of_the_cell_muB": 0.0, "highest_filled_and_lowest_empty_level_on_the_mesh_from_the_vacuum_eV": [-4.62, -3.59]}, "heaped": {"moment_of_the_cell_muB": 0.0, "highest_filled_and_lowest_empty_level_on_the_mesh_from_the_vacuum_eV": [-5.08, -3.13]}, "clean slab": {"band_edges_from_the_vacuum_on_a_3x3_mesh_through_Gamma_eV": [-5.48, -3.44]}, "D3's_part_of_heaped_less_flat_which_can_jump_with_coordination_eV": 0.53}, "lone_adatom": {"binding_against_the_free_atom_eV": {"r²SCAN+rVV10": 0.29, "PBEsol": 0.26, "rev-vdW-DF2": 0.34, "HSE06+D3(BJ)": 0.55}, "in_r²SCAN+rVV10": {"each_atom's_nearest_in_the_slab_ang": ["Se 3.69"], "heights_over_the_clean_slab's_highest_atom_but_H_ang": [3.16], "largest_move_of_a_slab_atom_but_H_ang": 0.01, "bader_charge_e": 0.08, "atoms'_Hirshfeld_moments_muB": [2.7], "moment_of_the_cell_muB": 3.0, "highest_filled_and_lowest_empty_level_on_the_mesh_from_the_vacuum_eV": [-5.14, -3.54]}}, "free_atom's_unpaired_electrons": {"r²SCAN+rVV10": 3.0, "PBEsol": 3.0, "rev-vdW-DF2": 3.0, "HSE06+D3(BJ)": 3.0}, "clean_slab_in_r²SCAN+rVV10": {"band_edges_from_the_vacuum_on_a_3x3_mesh_through_Gamma_eV": [-5.35, -3.64]}, "other_runs": "Those of the lone adatom, the clean slab and the other references are in this pair's record of two atoms, and each smaller cluster's in its own.", "notes_on_the_results": {"doubts": ["The program questioned the state or energy of the flat cluster in r²SCAN+rVV10 (unconfirmed_state) and the flat cluster in HSE06+D3(BJ) (unconfirmed_state)."]}, "run_times": ["relaxations with a learned potential, and not DFT, 5 runs (54 atoms): 1 to 34 s each on one shared H100.", "search for a cluster's structures on the learned potential PET-MAD-S v1.6.0 (54 atoms): 276 s on 8 vCPUs (Intel Xeon).", "search for a cluster's structures on the learned potential PET-OMat-S v1.0.0 (54 atoms): 204 s on 8 vCPUs (Intel Xeon).", "r²SCAN+rVV10 points of a first look at a cluster, in the DFT code, 12 runs (54 atoms): 112 to 520 s each on 8 vCPUs (AMD EPYC, AMD EPYC 9755, Intel Xeon).", "r²SCAN+rVV10 points of a first look at a cluster (first steps chosen on PET-MAD-S v1.6.0, corrected to them), in the DFT code, 5 runs (54 atoms): 100 to 237 s each on 8 vCPUs (AMD EPYC, Intel Xeon).", "r²SCAN+rVV10 points of a first look at a cluster (first steps chosen on PET-OMat-S v1.0.0, corrected to them), in the DFT code, 2 runs (54 atoms): 118 to 676 s each on 8 vCPUs (AMD EPYC, Intel Xeon).", "r²SCAN+rVV10 points that relax a cluster, in the DFT code, 4 runs (54 atoms): 35 to 1,667 s each on 8 vCPUs (AMD EPYC, Intel Xeon).", "r²SCAN+rVV10 points that relax a cluster (first steps chosen on PET-MAD-S v1.6.0, corrected to them), in the DFT code (54 atoms): 85 s on 8 vCPUs (AMD EPYC 9755).", "r²SCAN+rVV10 points that relax a cluster (first steps chosen on PET-OMat-S v1.0.0, corrected to them), in the DFT code (54 atoms): 57 s on 8 vCPUs (Intel Xeon).", "r²SCAN+rVV10 points that relax a cluster, with the search for lower states, in the DFT code, 2 runs (54 atoms): 391 to 1,509 s each on 16 vCPUs (AMD EPYC, Intel Xeon).", "r²SCAN+rVV10 points that relax a cluster, with the search for lower states (first steps chosen on PET-MAD-S v1.6.0, corrected to them), in the DFT code (54 atoms): 412 s on 16 vCPUs (Intel Xeon).", "PBEsol points that relax a cluster, with the search for lower states, in the DFT code (54 atoms): 265 s on 16 vCPUs (AMD EPYC).", "rev-vdW-DF2 points that relax a cluster, with the search for lower states, in the DFT code (54 atoms): 526 s on 16 vCPUs (Intel Xeon).", "HSE06+D3(BJ) single point of a cluster on its slab, with the search for lower states, in the DFT code, 2 runs (54 atoms): 1,865 to 1,908 s each on 32 vCPUs (AMD EPYC, AMD EPYC 9755).", "r²SCAN+rVV10 single points of a cluster lifted off its slab, with the search for lower states, in the DFT code, 2 runs (6 atoms): 212 to 430 s each on 8 vCPUs (Intel Xeon).", "PBEsol points that relax a cluster, with the search for lower states (first steps chosen on PET-MAD-S v1.6.0, corrected to them), in the DFT code (54 atoms): 65 s on 16 vCPUs (AMD EPYC).", "rev-vdW-DF2 points that relax a cluster, with the search for lower states (first steps chosen on PET-MAD-S v1.6.0, corrected to them), in the DFT code (54 atoms): 83 s on 16 vCPUs (AMD EPYC)."]}